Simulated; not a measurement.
{"formula": "BaCa4Ge3", "space_group": "P4/mmm", "property": "Bader charges", "method": {"name": "r²SCAN, with Bader's analysis of the density", "program": "our DFT code", "known_error": "In our tests on over 100 crystals, our DFT code's and VASP's mean charges of an element differed by 0.01 e in the median, and by about 0.3 e at most, in perchlorates, where our DFT code's match a calculation with all the electrons."}, "notes": ["Sites are numbered by element in the order of the structure's list, and are given only where an element's atoms differ by 0.05 e or more.", "A Bader charge is not an oxidation state: in a salt it's usually smaller, and in an alloy it also counts how the atoms share the space.", "Our own script averages the atoms' charges, and gives any maximum of the density on a bond between two like atoms of a non-metal or metalloid to those atoms.", "Electrons between the atoms, as in an electride, count as an atom's unless the density has a maximum there."], "values": {"mean_charges_e": {"Ba": 1.18, "Ca": 1.3, "Ge": -2.13}, "charges_of_unlike_sites_e": {"Ge1": -2.7, "Ge2": -1.84}, "mean_basin_volumes_Å3": {"Ba": 32.6, "Ca": 16.8, "Ge": 48.6}}, "structure": {"cell": {"a": 5.047, "c": 9.653}, "sites": [["Ba", "1a", 0, 0, 0], ["Ca", "4i", 0, 0.5, 0.3151], ["Ge", "1b", 0, 0, 0.5], ["Ge", "2h", 0.5, 0.5, 0.1329]], "relaxed_in": "r²SCAN", "starting_structure": "a guess, made by putting other elements into another crystal's structure, and relaxing or resizing it with learned potentials"}, "ground_state": {"method": "r²SCAN", "program": "our DFT code", "energy_above_hull_meV_per_atom": 85, "magnetic_order": "none"}, "run_times": {"this_property": ["Our DFT code, r²SCAN single point with Bader charges (8 atoms, 384 k-points): 20 s on 4 vCPUs (AMD EPYC)."]}}